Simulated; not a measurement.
{"formula": "Sc6Si5", "space_group": "Ibam", "property": "orbital make-up of the electronic states", "method": {"name": "r²SCAN, with Löwdin's projections of the states", "program": "our DFT code", "known_error": "In our tests on 61 crystals, our DFT code and VASP agreed within 0.05 eV on a centre and 1 point on a share nine times in ten, but another choice of orbitals often changes a share by 10 to 60% of itself, and typically moves a centre by 0.1 eV, or by 0.3 for an early metal's d and 0.7 for a metal's p."}, "notes": ["Our DFT code projects the states on free atoms' orbitals, made orthogonal by Löwdin's method, and our own script averages over energy, so counts and shares are approximate.", "A shell's centre is the mean energy of the middle 80% of its filled states, over all its element's atoms, and its marks are the means around their 10% and 90% points. Its count includes its share of the bonds, so a formally empty shell has one too.", "Energies are from the Fermi level, and states are counted down to −17 eV. A shell may have gaps between its marks, so its centre is a mean and needn't be a level. Weight in a distant band can pull a mark far out, and the centre too.", "Densities of states are of both spins, and are converged to about 5%, except beside narrow peaks and in dips. Those at the Fermi level are averaged over about 0.1 eV, so beside a steep edge they take in its tail.", "The rest of the states lies in shells that aren't named, such as most elements' outer s, or in no orbital, as between the atoms. Most metals' empty p shells aren't projected on, so their neighbours' counts and shares take in part of that weight.", "The d shell of Sc is wide enough to take in part of the neighbours' states, so its weight in the filled states and at the Fermi level can be too high."], "values": {"filled_shells": {"Sc 3d": {"electrons_per_atom": 1.9, "centre_eV": -1.76, "lower_mark_eV": -5.6, "upper_mark_eV": -0.3}, "Si 3p": {"electrons_per_atom": 3.2, "centre_eV": -2.28, "lower_mark_eV": -4.7, "upper_mark_eV": -0.8}}, "states_at_the_fermi_level_per_eV_per_atom": 0.51, "mean_states_per_eV_per_atom_in_ranges_from_the_fermi_level": {"−1.5 to 0 eV": 0.64, "−0.3 to 0 eV": 0.61, "0 to 0.3 eV": 0.39, "0 to 1.5 eV": 0.58}, "shares_at_the_fermi_level_percent": {"Sc 3d": 72, "Si 3p": 19, "the rest": 8}, "states_at_the_fermi_level_per_eV_per_atom_of_its_element": {"Sc 3d": 0.67, "Si 3p": 0.22}}, "structure": {"cell": {"a": 8.242, "b": 17.545, "c": 5.752}, "sites": [["Sc", "8g", 0, 0.3076, 0.25], ["Sc", "8j", 0.1259, 0.138, 0], ["Sc", "8j", 0.2468, 0.44, 0], ["Si", "4a", 0, 0, 0.25], ["Si", "8j", 0.0817, 0.5675, 0], ["Si", "8j", 0.1952, 0.7918, 0]], "relaxed_in": "r²SCAN", "starting_structure": "a guess, made by putting other elements into another crystal's structure, and relaxing or resizing it with learned potentials"}, "ground_state": {"method": "r²SCAN", "program": "our DFT code", "energy_above_hull_meV_per_atom": 99, "magnetic_order": "none"}, "notes_on_the_results": {"notes": ["Within 1.5 eV of the Fermi level the density of states, per eV and atom and averaged over about 0.1 eV, is highest (1.01) at the lower end of that range. Within 1.5 eV of the Fermi level it is lowest (0.31) at −0.45 eV."]}, "run_times": {"this_property": ["Our DFT code, r²SCAN single point with density of states (22 atoms, 7×7×7 k-mesh, 12×12×12 k-mesh for the density of states): 1.7 min on 16 vCPUs (AMD EPYC)."]}}